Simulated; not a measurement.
{"property": "the binding of an adsorbed atom to a step, and its effect on the step's energy", "crystal": "fcc Cu", "terrace": "(100)", "step": "the step along [011]", "guest": "I", "series": ["Adsorbed atoms at the step along [011] on Cu(100), by the guest", "I adsorbed at steps, by the surface and its step"], "method": "Plane-wave PAW DFT in VASP 6.6.1, in r²SCAN+rVV10, PBEsol and RPBE, with the datasets Cu and I (made for PBE), a cutoff of 400 eV and 0.3 eV of first-order Methfessel–Paxton smearing, from which the energies are extrapolated to none. In rVV10, b is 11.95. PBEsol relaxed the atoms, keeping their symmetry, until no force passed 0.018 eV/Å, with rough real-space projectors and 12 k-points in the whole zone. Each method's energy is a single point on that structure, stretched to the method's own bulk lattice, on 39 k-points in PBEsol and as dense a mesh in the others. The runs have no spin. There is no spin–orbit, zero-point or thermal term. No reconstruction was tried, though some real faces and edges have one. The slab is a (9 -1 1) vicinal face of 81 atoms, about 6 layers thick with its lowest 39 atoms held, whose terraces are 11.4 Å wide. It has one guest in each 7.6 Å along the steps. The k-mesh is about 1.4 times as dense each way as our usual one. All sites share that cell and k-mesh, and the single points have a dipole correction.", "definitions": "The guest was relaxed from 3 hollow, bridge and top sites in the terrace's middle, and from 5 at the step: the hollows beside its edge or its foot, which is the lower terrace's first bare row, and the edge's bridges and tops. Of those starts, 2 were stopped after at most 15 steps, while still moving and over 0.5 eV above the lowest at the same place. Starts that ended alike are listed once, and one that slid to a repeat of a terrace's site nearer to a step is left out, though it can lie lower. Up to four sites at each place, within 0.25 eV of its lowest, then had each method's single point. No vibrations were calculated, so some sites may be saddles. Sites under the surface, at kinks or in place of a host's atom weren't tried, and may lie lower. The binding is the lowest energy in the terrace's middle less the lowest at the step, so a positive one means that the guest gathers at steps. The ratio of occupancies is the Boltzmann factor of that alone, for dilute guests in equilibrium. The change in the step's energy is for moving one guest from the terraces to each 7.6 Å of step. Distances are PBEsol's, with the edge and the terrace's plane taken at the unrelaxed sites, and neighbours' coordinates are along the step, across it towards the lower terrace, and up from the terrace. A change in the work function is from the clean slab's, is converged only to about 0.04 eV, and is left out where a run's density hadn't settled enough for that.", "known_errors": "This method missed our check against 30 observations of whether a guest gathers at steps, which asked it to beat always guessing steps. The sign of r²SCAN+rVV10's binding was right in 27 of the 29 that it was run on, and PBEsol's and RPBE's in 28 of 30, exactly as many as by that guess. Every wrong sign was that of a binding within about 0.06 eV of zero, and r²SCAN+rVV10's for Fe in Pt compared unlike magnetic states. The test is weak: only two of the observed guests stay on terraces, several were seen as rows and not as single atoms, and it doesn't test the binding's size. Those counts are for our usual k-mesh. On a denser one, r²SCAN+rVV10's binding of S on Cu(100) goes from just under zero to 0.02 eV, which makes that sign wrong too. The cell's size is the largest numerical error that we found. In PBEsol tests of guests on Cu, Mo and Ru, terraces about 1.5 times as wide moved the binding by 0.01 to 0.12 eV, which is 5 to 40% of those over 0.1 eV. From five to seven layers, that of Cu in Mo ranged from 0.30 to 0.35 eV. From five to eight, that of In in Cu fell from 0.13 to 0.09 eV, though on a denser k-mesh only from 0.11 to 0.10. Denser meshes moved four guests' bindings by at most 0.02 eV (17%), but that of S on a thinner slab of Cu(100) from 0.03 to 0.06 eV. For 40 guests on Cu and Ag that we chose for their sensitivity to the mesh, one 1.4 times as dense each way as our usual one moved the bindings by a median of 0.03 eV and by at most 0.05 eV, and those over 0.1 eV by 4 to 30%. On Al, a mesh 1.7 times as dense each way as our usual one moved them by up to 0.05 eV, which took that of Ag from 0.25 to 0.20 eV (20%). Relaxing in each method moved those of In and O on Cu, which have no spin, by under 0.01 eV (5%). In r²SCAN+rVV10 it lowered that of Mo in Cu, whose moment differs between methods, by 0.03 eV (19%). Randomly moved starts found no lower site in four cases.", "binding_to_the_step_eV": {"r²SCAN+rVV10": 0.03, "PBEsol": 0.05, "RPBE": 0.07}, "agreement": "Its sign is too close to tell in at least one method, which is within 0.05 eV of zero.", "lowest_at_the_step": {"r²SCAN+rVV10": "site 3", "PBEsol": "site 3", "RPBE": "site 6, or site 3, within 0.05 eV"}, "check_of_the_k_mesh": "On the relaxations' mesh, which is about 2.1 times as coarse each way, PBEsol's binding changes by -51 meV (102%), and its energies relative to the terrace by up to 62 meV.", "log10_of_the_ratio_of_the_best_step_site's_occupancy_to_the_best_terrace_site's": {"25 °C": {"r²SCAN+rVV10": 0.5, "PBEsol": 0.8, "RPBE": 1.2}, "200 °C": {"r²SCAN+rVV10": 0.3, "PBEsol": 0.5, "RPBE": 0.8}, "400 °C": {"r²SCAN+rVV10": 0.2, "PBEsol": 0.4, "RPBE": 0.6}}, "change_in_the_step's_energy_at_this_coverage_meV_per_ang": {"r²SCAN+rVV10": -4, "PBEsol": -7, "RPBE": -9}, "clean_step_energy_from_thicker_slabs_meV_per_ang": {"r²SCAN+rVV10": 71, "PBEsol": 65, "RPBE": 46}, "sites": [{"site": 1, "place": "on the terrace", "nearest_atoms": "4 Cu of the terrace at 2.66 to 2.67 Å", "above_the_terrace's_plane_ang": 1.96, "energy_relative_to_the_lowest_on_the_terrace_eV": {"r²SCAN+rVV10": 0.0, "PBEsol": 0.0, "RPBE": 0.0}, "neighbours_from_the_guest_ang": ["Cu 1.29 1.27 -1.95", "Cu -1.29 1.27 -1.95", "Cu 1.29 -1.30 -1.94", "Cu -1.29 -1.30 -1.94"]}, {"site": 2, "place": "on the terrace", "nearest_atoms": "2 Cu of the terrace at 2.55 Å", "above_the_terrace's_plane_ang": 2.21, "energy_above_this_place's_lowest_in_the_relaxations_eV": {"PBEsol": 0.31}}, {"site": 3, "place": "at the step", "nearest_atoms": "2 Cu of the edge at 2.64 Å and 2 Cu of the terrace at 2.71 Å", "beyond_the_edge_ang": -1.19, "above_the_edge_ang": 1.95, "energy_relative_to_the_lowest_on_the_terrace_eV": {"r²SCAN+rVV10": -0.03, "PBEsol": -0.05, "RPBE": -0.06}, "change_in_the_work_function_eV": {"PBEsol": -0.15}, "neighbours_from_the_guest_ang": ["Cu -1.29 1.15 -2.00", "Cu 1.29 1.15 -2.00", "Cu -1.29 -1.40 -1.94", "Cu 1.29 -1.40 -1.94"]}, {"site": 4, "place": "at the step", "nearest_atoms": "2 Cu of the terrace at 2.71 Å, 1 Cu of the edge at 2.77 Å and 2 Cu of the foot at 2.86 Å", "beyond_the_edge_ang": 2.7, "above_the_edge_ang": 0.36, "energy_relative_to_the_lowest_on_the_terrace_eV": {"r²SCAN+rVV10": 0.14, "PBEsol": 0.12, "RPBE": 0.18}, "change_in_the_work_function_eV": {"PBEsol": -0.12}}, {"site": 5, "place": "at the step", "nearest_atoms": "2 Cu of the edge at 2.59 Å and 1 Cu of the foot at 2.78 Å", "beyond_the_edge_ang": 1.95, "above_the_edge_ang": 0.95, "energy_relative_to_the_lowest_on_the_terrace_eV": {"r²SCAN+rVV10": 0.07, "PBEsol": 0.09, "RPBE": 0.05}}, {"site": 6, "place": "at the step", "nearest_atoms": "2 Cu of the edge at 2.51 Å", "beyond_the_edge_ang": 1.1, "above_the_edge_ang": 1.8, "energy_relative_to_the_lowest_on_the_terrace_eV": {"r²SCAN+rVV10": 0.07, "PBEsol": 0.11, "RPBE": -0.07}}], "clean_slab_in_PBEsol": {"work_function_eV": 4.59, "atom_of_the_terrace": {"neighbours_within_3.0_ang": 8, "filled_d_states'_centre_relative_to_the_Fermi_level_eV": -2.44}, "atom_of_the_foot": {"neighbours_within_3.0_ang": 10, "filled_d_states'_centre_relative_to_the_Fermi_level_eV": -2.66}, "atom_of_the_edge": {"neighbours_within_3.0_ang": 7, "filled_d_states'_centre_relative_to_the_Fermi_level_eV": -2.41}}, "bulk_lattices_ang": {"r²SCAN+rVV10": {"a": 3.571}, "PBEsol": {"a": 3.57}, "RPBE": {"a": 3.677}}, "run_times": ["r²SCAN+rVV10 fit of a bulk lattice, in VASP (1 atoms): 269 s on 16 vCPUs (AMD EPYC).", "PBEsol fit of a bulk lattice, in VASP (1 atoms): 50 s on 16 vCPUs (AMD EPYC).", "RPBE fit of a bulk lattice, in VASP (1 atoms): 55 s on 16 vCPUs (AMD EPYC).", "PBEsol relaxation of a slab, in VASP (27 atoms): 529 s on 16 vCPUs (AMD EPYC).", "PBEsol relaxation of a slab, in VASP, 6 runs (82 atoms): 688 to 2,432 s each on 32 vCPUs (AMD EPYC, Intel Xeon).", "PBEsol relaxation of a slab, in VASP, which ended unfinished, 3 runs (82 atoms): 1,690 to 2,740 s each on 32 vCPUs (AMD EPYC).", "PBEsol single point of a slab, in VASP, 7 runs (81 to 82 atoms): 979 to 3,003 s each on 32 vCPUs (AMD EPYC, Intel Xeon).", "r²SCAN+rVV10 single point of a slab, in VASP, 5 runs (82 atoms): 1,141 to 3,243 s each on 32 vCPUs (AMD EPYC, Intel Xeon).", "RPBE single point of a slab, in VASP, 5 runs (82 atoms): 1,010 to 2,882 s each on 32 vCPUs (AMD EPYC, Intel Xeon)."]}